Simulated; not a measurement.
{"reaction": "TaI5 + CH3CH2OH → Ta(CH3CH2O)I4 + HI", "what": "Protolysis in the gas: the CH3CH2O of CH3CH2OH takes the place of I on Ta, and that leaves with its H.", "about": "One reaction of two uncharged molecules in the gas. The first is a precursor for atomic layer or chemical vapour deposition, a fragment of one or the product of its earlier exchanges, and the other a co-reactant, etchant, by-product or radical that it may meet. Such reactions run where doses overlap, and are only analogues of those on a surface. The reaction was listed by rule, so the same pair may react faster in another way, and its molecules may never have been made. Each is taken as a monomer, though some, such as BH3 and many of Al's, dimerise. Formulas show which atoms are joined, and no multiple bonds.", "method": {"program": "PySCF 2.15.1, in Gaussian basis sets with density fitting. Elements beyond Kr have scalar-relativistic core potentials, and lighter ones no relativity.", "search": "The learned potential OrbMol-v2 searched each molecule's shapes, conformers and spins. It sought the path from random guesses with the bonds half made, and by drawing the free molecules together, and followed each saddle down on both sides. Isomers of one complex are taken to interconvert freely.", "structures": "The lowest few forms of each molecule and the lowest path's saddles were relaxed in ωB97X-D3(BJ), in def2-TZVP with def2-SVP on C and H. So were that path's intermediates, and the reactants' complex and the deepest one where the potential binds them by over 34 kJ/mol, in one whole spin. That functional also gave the harmonic vibrations (by finite differences), the dipoles, the Mayer bond orders and the Hirshfeld charges, whose free atoms are spherical, spin-restricted Hartree–Fock ones.", "energies": "Single points on those structures in def2-TZVPD, with no counterpoise correction. ωB97M-V is the main method, and each molecule has the spin that is lowest in it. Open shells are unrestricted, and so is a singlet saddle, pair's complex or molecule with a partly filled d shell, where ωB97X-D3(BJ) finds that lower. Those states were tested for stability only in that functional, from which the others start. The d⁰ molecules of Cr, Ru and Os were tested too, unless a doubt says otherwise, but are taken as open shells only where all four functionals prefer that by 8 kJ/mol or more, since exact exchange favours it. Other singlet molecules are restricted and untested. r²SCAN has no exact exchange, and usually puts barriers too low. Spin–orbit coupling is left out, but for the levels of free O, OH and halogen atoms, which are from separate first-order PBE0 runs in our DFT code.", "thermal_terms": "Ideal gases at 1 bar, of rigid rotors with unscaled harmonic vibrations, each in one conformer. The entropy of modes under about 100 cm⁻¹ is damped by Grimme's formula. All the methods share these terms.", "rates": "Transition-state theory from the free reactants over each saddle, with Eckart's tunnelling. That is in series with their meeting, as hard spheres 5 Å across, and with the products' parting, by detailed balance with such a meeting (or for a single product, with its falling apart at kT/h). They're forward rates, in the limit of high pressure, with any complex in a steady state. An error of 10 kJ/mol changes one eightfold at 300 °C. The shared entropies' error can be tenfold too, and isn't in the spread."}, "known_errors": ["Against measurements on small molecules, ωB97M-V missed three of our five marks. Its reaction enthalpies are off by 7 kJ/mol on average (8%) in 27 cases with no transition metal, which passed, and by 20 (24%) in 14 with one, which missed. Its 16 rates of abstraction are off threefold on average, which passed. Its 12 other rates are off twentyfold, and their changes between like cases by 106%, which missed. The worst are its only two of transition metals: Ti(NMe2)4 with NH3 is ten million times too slow, for no known reason, and Fe(CO)4 with H2, which changes spin, 20,000 times too fast. Its 20 activation energies are off by 7 kJ/mol (42%), which missed. In that order CCSD(T), which lacks that Ti case, is off by 6%, 16%, elevenfold, eightfold and 21%. Four more cases have no calculated rate. Nearly all the rates are of silanes and germanes, and none is of Mo, W, Ru, Rh or Ir, nor of an exchange between centres, a silylation, an addition to an oxo or a transfer of O.", "In 47 random cases with a rate, most of them small, a separate search from other random starts gave one over ten times higher in 1 (2%), by 300,000 times, and over ten times lower in 2.", "DFT refines only the potential's lowest saddle for a stage, unless that fails. "], "molecules": {"TaI5": {"spin": "singlet", "reacting_bonds": ["Ta–I 2.61 Å, order 1.26"], "charges_e": ["Ta +0.34"], "dipole_D": 0.01, "symmetry_number": 6}, "CH3CH2OH": {"spin": "singlet", "reacting_bonds": ["H–O 0.96 Å, order 0.98"], "dipole_D": 1.66, "symmetry_number": 1}, "Ta(CH3CH2O)I4": {"spin": "singlet", "reacting_bonds": ["Ta–O 1.83 Å, order 1.29"], "charges_e": ["Ta +0.44"], "dipole_D": 4.28, "symmetry_number": 1}, "HI": {"spin": "singlet", "reacting_bonds": ["H–I 1.61 Å, order 0.99"], "dipole_D": 0.51, "symmetry_number": 1}}, "reaction_enthalpy_at_298_K_kJ_mol": {"ωB97M-V": -70.1, "PW6B95-D3(BJ)": -49.0, "PBE0-D3(BJ)": -49.6, "r²SCAN-D4": -62.4, "range": "21.1 kJ/mol, 37% of their mean size", "signs": "agree"}, "of_which_zero_point_kJ_mol": -11.3, "reaction_entropy_at_298_K_J_mol_K": -5.5, "ωB97M-V_reaction_free_energy_at_1_bar_kJ_mol": {"100 °C": -67.7, "200 °C": -66.8, "300 °C": -65.9, "400 °C": -65.0}, "paths": [{"whole_spin": "singlet", "tries": 176, "path": "The lowest found. A lower one may exist.", "stages": [{"imaginary_mode_cm-1": "896i", "enthalpy_over_the_free_reactants_at_298_K_kJ_mol": {"ωB97M-V": -13.2, "PW6B95-D3(BJ)": -7.3, "PBE0-D3(BJ)": -10.6, "r²SCAN-D4": -16.9, "range": "9.6 kJ/mol, 80% of their mean size", "signs": "agree"}, "of_which_zero_point_kJ_mol": -12.8, "entropy_at_298_K_J_mol_K": -166.5, "parting": ["Ta–I 3.02 Å, order 0.55", "H–O 1.44 Å, order 0.19"], "forming": ["Ta–O 1.97 Å, order 0.89", "H–I 1.74 Å, order 0.71"], "charge_on_the_first_reactants_atoms_e": -0.04, "structure_Å": "Ta 0.00 0.00 0.00; I 1.47 1.13 1.81; I -1.22 -1.23 -2.47; I -2.21 -0.61 1.32; I -1.14 2.24 -0.89; I 0.91 -2.48 0.46; C 3.17 0.36 -2.98; H 4.25 0.19 -3.09; H 2.96 1.43 -3.10; H 2.66 -0.19 -3.79; C 2.71 -0.13 -1.63; H 2.89 -1.21 -1.49; H 3.21 0.40 -0.80; O 1.30 0.09 -1.48; H 0.37 -0.54 -2.39"}], "lowest_complexes_found": [{"what": "the reactants' complex", "enthalpy_over_the_free_reactants_at_298_K_kJ_mol": {"ωB97M-V": -84.8, "PW6B95-D3(BJ)": -79.8, "PBE0-D3(BJ)": -75.5, "r²SCAN-D4": -72.7, "range": "12.1 kJ/mol, 15% of their mean size", "signs": "agree"}, "entropy_at_298_K_J_mol_K": -158.5, "parting": ["Ta–I 2.70 Å, order 1.12", "H–O 0.97 Å, order 0.92"], "forming": ["Ta–O 2.28 Å, order 0.34", "H–I 2.85 Å, order 0.00"], "charge_on_the_first_reactants_atoms_e": -0.21}]}], "rates": {"°C": [100, 200, 300, 400], "log10_rate_constant_cm3_per_molecule_and_s": {"ωB97M-V": [-13.4, -13.7, -13.9, -14.0], "PW6B95-D3(BJ)": [-14.2, -14.3, -14.4, -14.4], "PBE0-D3(BJ)": [-13.7, -14.0, -14.1, -14.2], "r²SCAN-D4": [-12.9, -13.3, -13.5, -13.7], "range": [1.3, 1.0, 0.9, 0.7]}, "ωB97M-V_log10_chance_per_collision": [-3.9, -4.3, -4.5, -4.6], "ωB97M-V_limited_at_300_°C_by": "a saddle", "ωB97M-V_tunnelling_factor_at_the_highest_saddle": [1.0, 1.0, 1.0, 1.0]}, "run_times": ["search over shapes, conformers and spins, with the learned potential OrbMol-v2, 4 runs (2 to 13 atoms): 7 to 55 s each on 4 vCPUs (AMD EPYC, Intel Xeon).", "ωB97X-D3(BJ) relaxations and vibrations, and single points in four functionals, in PySCF (6 atoms): 1,069 s on 8 vCPUs (AMD EPYC).", "ωB97X-D3(BJ) relaxations and vibrations, and single points in four functionals, in PySCF, 2 runs (2 to 9 atoms): 11 to 112 s each on 4 vCPUs (AMD EPYC, Intel Xeon).", "ωB97X-D3(BJ) relaxations and vibrations, and single points in four functionals, in PySCF (13 atoms): 3,924 s on 16 vCPUs (AMD EPYC).", "search for a reaction's path, with the learned potential OrbMol-v2, 2 runs (15 atoms): 400 to 402 s each on 16 vCPUs (AMD EPYC).", "ωB97X-D3(BJ) saddle search and vibrations, and single points in four functionals, in PySCF (15 atoms): 3,666 s on 16 vCPUs (AMD EPYC).", "ωB97X-D3(BJ) relaxation of a complex, its vibrations, and single points in four functionals, in PySCF (15 atoms): 3,121 s on 16 vCPUs (AMD EPYC)."]}